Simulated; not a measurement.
{"series": "Pairs of an interstitial H with a defect on a site of O in monoclinic HfO2, at the charge +1", "what_changes": "the partner", "about": "These values are gathered from the members' own records, and the series may have further members that aren't given here. A pair of members is compared in the methods that have both. The methods disagree on it if two put it in opposite orders, each by more than any stated margin, and it's otherwise too close to tell if one is within that margin. Signs are counted likewise. A percentage is null where the mean size is within the margin. Agreement between methods doesn't show that they're right.", "quantities": [{"quantity": "the relaxation volume with the Fermi level tied to the conduction band's edge, in Å³", "methods_and_checks": ["Plane-wave PAW DFT, from supercells' stresses, with each method on its own lattice. Against measurements, and as a share of their mean size, HSE06 missed the volumes of 12 dopants in Si, Ge, GaAs and diamond by 20% on average, the pressure shifts of 16 levels in Si, Ge, GaAs and InP by 19%, and the traceless dipoles of 6 defects in Si and diamond by 26%, with every clear sign right. Most of those levels' shifts are largely the band's own. No other host was checked, and so no oxide or nitride."], "members": [{"member": "C on a site of O", "HSE06": 2.3, "DD-r²SCAN": 3.1, "r²SCAN": 3.1}, {"member": "S on a site of O", "HSE06": 5.2, "DD-r²SCAN": 4.4, "r²SCAN": 4.7}], "agreement": {"margin": 0.7, "all methods": {"on_each_member's_sign": {"agree": 2, "disagree": 0}, "on_each_pair's_order": {"agree": 1, "disagree": 0}}, "DD-r²SCAN against HSE06": {"on_each_member's_sign": {"agree": 2, "disagree": 0}, "on_each_pair's_order": {"agree": 1, "disagree": 0}, "mean_difference": 0.0, "mean_absolute_difference_as_percent_of_the_mean_size": 21.3, "mean_absolute_difference_in_changes_between_members_as_percent_of_their_mean_size": 55.2}, "r²SCAN against HSE06": {"on_each_member's_sign": {"agree": 2, "disagree": 0}, "on_each_pair's_order": {"agree": 1, "disagree": 0}, "mean_difference": 0.15, "mean_absolute_difference_as_percent_of_the_mean_size": 17.3, "mean_absolute_difference_in_changes_between_members_as_percent_of_their_mean_size": 44.8}}}]}